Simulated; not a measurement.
{"formula": "Ca2Mn2Ge2N", "space_group": "C2/m", "property": "Bader charges", "method": {"name": "r²SCAN, with Bader's analysis of the density", "program": "our DFT code", "known_error": "In our tests on over 100 crystals, our DFT code's and VASP's mean charges of an element differed by 0.01 e in the median, and by about 0.3 e at most, in perchlorates, where our DFT code's match a calculation with all the electrons."}, "notes": ["A Bader charge is not an oxidation state: in a salt it's usually smaller, and in an alloy it also counts how the atoms share the space.", "Our own script averages the atoms' charges, and gives any maximum of the density on a bond between two like atoms of a non-metal or metalloid to those atoms.", "Electrons between the atoms, as in an electride, count as an atom's unless the density has a maximum there.", "The remaining notes are on the crystal's structure and ground state.", "r²SCAN can give a metal moments that are too large, or that the real one lacks, and can choose the wrong order."], "values": {"mean_charges_e": {"Ca": 1.4, "Mn": 0.61, "Ge": -1.15, "N": -1.71}, "mean_basin_volumes_Å3": {"Ca": 13.4, "Mn": 14.0, "Ge": 26.7, "N": 15.8}}, "structure": {"cell": {"a": 11.186, "b": 3.876, "c": 7.301, "beta": 128.36}, "sites": [["Ca", "4i", 0.434, 0, 0.7185], ["Mn", "4i", 0.1957, 0, 0.0789], ["Ge", "4i", 0.1413, 0, 0.673], ["N", "2a", 0, 0, 0]], "relaxed_in": "r²SCAN", "starting_structure": "a guess, made by putting other elements into another crystal's structure, and relaxing or resizing it with learned potentials"}, "ground_state": {"method": "r²SCAN", "program": "our DFT code", "energy_above_hull_meV_per_atom": 0, "magnetic_order": "antiferromagnetic"}, "run_times": {"this_property": ["Our DFT code, r²SCAN single point with Bader charges (7 atoms, 756 k-points, spin-polarised): 47 s on 16 vCPUs (AMD EPYC)."]}}